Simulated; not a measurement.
{"formula": "Ra2Ti6O11N2", "space_group": "Cm", "property": "Bader charges", "method": {"name": "r²SCAN, with Bader's analysis of the density", "program": "our DFT code", "known_error": "In our tests on over 100 crystals, our DFT code's and VASP's mean charges of an element differed by 0.01 e in the median, and by about 0.3 e at most, in perchlorates, where our DFT code's match a calculation with all the electrons."}, "notes": ["Sites are numbered by element in the order of the structure's list, and are given only where an element's atoms differ by 0.05 e or more.", "A Bader charge is not an oxidation state: in a salt it's usually smaller, and in an alloy it also counts how the atoms share the space.", "Our own script averages the atoms' charges, and gives any maximum of the density on a bond between two like atoms of a non-metal or metalloid to those atoms.", "The values leave out spin–orbit coupling.", "The remaining notes are on the crystal's structure and ground state.", "Nearly all the compounds of Ra from which the hull is built are copies of like elements' compounds, so a missing competing phase is likelier than usual.", "The gap in r²SCAN is typically 20 to 30% too narrow, by our tests."], "caution": "The crystal's structure or ground state is in some doubt; see the notes after the results.", "structure": {"cell": {"a": 15.481, "b": 3.947, "c": 9.108, "beta": 98.67}, "sites": [["Ra", "2a", 0, 0, 0], ["Ra", "2a", 0.0955, 0, 0.5336], ["Ti", "2a", 0.3068, 0, 0.9921], ["Ti", "2a", 0.3709, 0, 0.3268], ["Ti", "2a", 0.4294, 0, 0.6717], ["Ti", "2a", 0.6772, 0, 0.8651], ["Ti", "2a", 0.7209, 0, 0.2022], ["Ti", "2a", 0.7886, 0, 0.5264], ["O", "2a", 0.1828, 0, 0.871], ["O", "2a", 0.2455, 0, 0.1904], ["O", "2a", 0.3045, 0, 0.5289], ["O", "2a", 0.379, 0, 0.8503], ["O", "2a", 0.4113, 0, 0.1469], ["O", "2a", 0.4679, 0, 0.4713], ["O", "2a", 0.5417, 0, 0.7624], ["O", "2a", 0.6222, 0, 0.0558], ["O", "2a", 0.6766, 0, 0.3795], ["O", "2a", 0.7104, 0, 0.6724], ["O", "2a", 0.9078, 0, 0.6532], ["N", "2a", 0.785, 0, 0.9979], ["N", "2a", 0.8404, 0, 0.3398]], "relaxed_in": "r²SCAN", "starting_structure": "a guess, made by putting other elements into another crystal's structure, with its cell estimated from like compounds, by learned potentials and a fit to DFT's volumes"}, "values": {"mean_charges_e": {"Ra": 1.67, "Ti": 2.26, "O": -1.26, "N": -1.53}, "charges_of_unlike_sites_e": {"Ti1": 2.23, "Ti2": 2.23, "Ti3": 2.31, "Ti4": 2.26, "Ti5": 2.26, "Ti6": 2.28, "O1": -1.26, "O2": -1.3, "O3": -1.3, "O4": -1.21, "O5": -1.24, "O6": -1.26, "O7": -1.26, "O8": -1.28, "O9": -1.25, "O10": -1.25, "O11": -1.26}, "mean_basin_volumes_Å3": {"Ra": 27.0, "Ti": 7.1, "O": 13.7, "N": 13.4}}, "ground_state": {"method": "r²SCAN", "program": "our DFT code", "energy_above_hull_meV_per_atom": 14, "magnetic_order": "none"}, "notes_on_the_results": {"notes": ["The remaining notes are on the crystal's structure and ground state.", "The crystal's relaxation moved far from the starting structure."]}, "run_times": {"this_property": ["Our DFT code, r²SCAN single point with Bader charges (21 atoms, 144 k-points): 32 s on 16 vCPUs (Intel Xeon)."]}}